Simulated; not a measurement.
{"film": "amorphous In–Sn–Zn oxide (In:Sn:Zn = 1:1:1)", "defect": "one H in an oxygen vacancy", "series": "Single H atoms in oxygen vacancies in amorphous In–Sn–Zn oxide (In:Sn:Zn = 1:1:1), from site to site", "method": "Plane-wave PAW DFT in our DFT code, at the one k-point (¼, ¼, ¼) and at the film's own fixed lattice. r²SCAN found the structures, with the middle of a smooth cutoff at 330 eV in the searches and then at 540 eV. HSE06, DD-PBE0 and HISS are single points at those structures, at 510 eV. DD-PBE0 has 1/ε∞ = 0.256 of exact exchange, by the film's calculated ε∞, and HISS is a double range-separated hybrid. An even number of electrons was relaxed without spin, and then tested for a lower magnetic state in r²SCAN, but in the hybrids only at saddles with a narrow gap. \"HSE06, relaxed\" is no single point, but has each structure converged again in HSE06. At each charge DFT relaxed starting structures about the site, and for a full shell that stayed there a learned potential proposed more. The lowest form at the site was taken, which needn't be the lowest in the cell. Where hops were searched, it then settled, step by step, into any lower minimum that it reaches with its electrons kept, either over less than 0.2 eV or, if that minimum is no hop away, by a way no higher than its lowest hop. Values are for the settled form unless they say otherwise. Only forms with the H on metal were searched, and a hydroxyl beside trapped electrons may lie lower, as one did by 1.1 eV in r²SCAN in a cell of amorphous SnO₂. Further electrons count as the defect's if a metal within 4.2 Å of the H has a good share of them, so their trap may be a new bond beside it. Some starts at −1 moved metals, an O or the H by 1 to 3 Å to make room for one, and how fast such a form arises is unknown. The learned potential followed up only the first round of those starts, and only where that gave a new or lower form. A hop moves an O or H by over 1.5 Å to another site, or changes what an H is bonded to. It keeps any trapped electrons at every minimum and saddle on its way, and in r²SCAN has a barrier back of at least 0.15 eV. Its barrier is r²SCAN's highest saddle over the start, with no zero-point energy or correction for images. Where it has several, those within 0.1 eV of that one were tested too, and some lower ones, as where its prefactor is large. Its rate adds the waiting time over any of them that lengthens the wait by a quarter or more in some method. An untested one may still be the slowest. A rate is along that one way, and counts no time in any minimum but the start. A hop's end may fall further. A single hop may be undone, so these aren't the activation energies of diffusion. Climbing-image nudged elastic bands (NEBs) ran towards the likeliest neighbouring minima. A saddle was sought at each hump, and any that converged was relaxed down both sides, until saddles, or NEBs with no hump, joined the two ends, or a few rounds had run. The lowest hops found are given, with each sort of end in turn. Rates are from harmonic transition-state theory with quantum modes and no thermal expansion, times Skodje and Truhlar's tunnelling factor for a parabolic barrier. A prefactor is one saddle's rate divided by exp(−barrier/kT), so it includes the zero-point energy, which the barrier leaves out. Every method's rate has r²SCAN's prefactor, in which any other mode within 15 cm⁻¹ of zero counts as 15. The modes are the whole cell's, at the lower cutoff. Structures and charges are r²SCAN's. A metal counts as bonded to O and to H within 2.65 and 2.45 Å for In, 2.6 and 2.35 Å for Sn and 2.5 and 2.25 Å for Zn. A bond to O is broken or made if it passes that by 0.15 Å on both sides. Coordinates are in Å from the O, the vacant site, the H or the middle of two H.", "film's_making": "The film is modelled by 6 cubic and periodic cells of 150 atoms, with no surface and no hydrogen of their own. They're fully oxidised (In at +3, Sn at +4, Zn at +2), so no cation dopes them, and they have no carriers. A learned potential cooled each from a melt, at 30 K/ps from 1,900 to 700 K, at no pressure. Its cations began mixed at random, and cells so small can't show whether they would separate. 1 more of this film's cells was dropped for beginning to crystallise. r²SCAN relaxed the cells to zero pressure, though a cube keeps a shear stress, mostly of 1 to 2 GPa, and aged them: it put a vacancy (neutral, and +2) or a proton at each O, or a hydride beside each metal atom, relaxed, undid that and relaxed again, and kept forms that were over 0.04 eV lower with no O–O or metal–metal bond. A wider search can still find lower ones. A sputtered or ALD film isn't made so, and its structure may differ.", "known_errors": "A random sample of defects was repeated, across some tens of amorphous oxides of In or Sn with various other cations. At the same structures, 55 r²SCAN barriers differed in VASP by 0.04 eV (root mean square; 5% of their mean). Against the RPA at the same structures, 227 barriers differed by 14% of their mean in r²SCAN, 8% in HSE06, 7% in DD-PBE0 and 18% in HISS (root mean squares). On average r²SCAN's were 7% lower, and HISS's 7% higher. The following tests are of the same methods in amorphous In–Ga–Zn oxides, and not in this film. At 34 sites r²SCAN's search was repeated with twice the effort and another seed. Of their 50 lowest barriers, 37 stayed within 0.05 eV. The rest moved by a median of 24%, and three several-fold, mostly as the defect began in another form. At the full cutoff and with opposite finite differences, 12 hops' r²SCAN prefactors moved by 0.08 of a decade (root mean square; 20%), but the harmonic approximation itself wasn't tested. Converged again in cells eight times as large, in r²SCAN at the lower cutoff, 61 barriers moved by 0.10 eV (root mean square; 12% of their mean), and most where the defect rearranges the film widely. Nine more had saddles whose filled level lay over r²SCAN's conduction edge or within 0.3 eV of it, and at least four of those ionised. Even with their electrons kept at the defect, the nine fell by 25% on average (17% in HSE06 at those structures), and two by over 75%.", "lab_check": "Nothing that this method gives for defects in this film has been checked against measurements. Against six measured amorphous oxides with Sn or Mg, HSE06's gaps were on average 31% too narrow, and HISS's and DD-PBE0's 12 and 15% off (root mean squares). What follows is of the same method in oxides of In, Ga and Zn alone. We found no measured barrier or rate that is known to be this defect's, so these values are unchecked. Models of films' anneals and transistors' drift that were built on like calculations have missed their tests against measurements.", "cell": {"atoms": "In20 Sn20 Zn20 O90", "side_Å": 12.47, "film's_density_g/cm³": 6.49}, "site": "cell 5, site 149 (InSn2), an O that was chosen at random, apart from its cell's others", "charges": [{"charge": "+1", "start": {"vacant_O_site_in_the_perfect_film": {"its_metals_(and_how_many_O_each_has)": "Sn at 1.97 Å (5 O), Sn at 2.09 Å (6 O), In at 2.37 Å (6 O)", "Bader_charge_e": -1.29, "electron's_potential_energy_over_the_mean_at_O_eV": -0.27}, "hydrogen_is": "H on metal", "hydrogen": [{"nearest_O_Å": 2.605, "its_metals": "Sn at 1.73 Å (4 O)", "Bader_charge_e": -0.37}]}, "search": "36 relaxations at neighbouring places, 25 NEBs and 29 saddles", "hops": [{"hop": "from H on metal to a hydroxyl", "saddles_on_the_way": 1, "H_moves_Å": [1.5], "film's_change": {"furthest_move": "O by 0.29 Å"}, "saddle": {"its_unstable_mode_moves_most": "H", "hydrogen": [{"nearest_O_Å": 1.448, "next_O_Å": 2.75, "between_those_O_Å": 2.82, "nearest_O's_metals": "Sn at 2.16 Å (5 O), In at 2.19 Å (5 O), In at 2.22 Å (5 O)", "its_metals": "Sn at 2.02 Å (4 O)", "Bader_charge_e": 0.07}], "atoms_within_3.5_Å_of_the_moving_H_xyz": "H 0.00 0.00 0.00; O 0.90 1.07 0.38; Sn -1.53 -1.26 -0.37; In 0.21 2.26 -1.36; O 2.46 -1.21 -0.20; In -0.32 2.15 1.84; Sn 1.62 -1.29 -2.06; O -1.39 2.73 -0.03; Sn 2.96 0.52 0.74; O 1.89 0.71 -2.37; O -0.65 -3.03 0.61; O -2.08 1.23 2.15; O -2.96 0.11 -1.34; O -3.02 -1.11 1.04; O -0.78 -1.53 3.04; O 0.95 -3.07 -1.37", "imaginary_wavenumber_cm⁻¹": 1181}, "end": {"hydrogen_is": "a hydroxyl", "hydrogen": [{"nearest_O_Å": 0.983, "next_O_Å": 2.47, "between_those_O_Å": 2.84, "nearest_O's_metals": "Sn at 2.23 Å (5 O), In at 2.26 Å (5 O), In at 2.33 Å (5 O)", "Bader_charge_e": 0.56}], "trapped_electrons": {"of_the_highest_filled_level": "Sn with 4 O has 22% (and gains 1.01 e)"}}, "end_over_the_start_eV": {"r²SCAN": -0.11, "HSE06": -0.12, "DD-PBE0": -0.11, "HISS": 0.09, "HSE06, relaxed": -0.12}, "barrier_eV": {"DD-PBE0": 0.8}, "barrier's_range_across_methods": {"eV": 0.42, "percent_of_their_mean": 51}, "zero-point_change_eV": -0.1, "rates": {"100 °C": {"prefactor_THz": 340.0, "log10_of_the_rate_per_second": {"r²SCAN": 5.6, "HSE06": 4.0, "DD-PBE0": 3.8, "HISS": -0.1, "HSE06, relaxed": 4.0}, "range_in_decades": 5.7, "H's_rate_over_D's": 3.5}, "250 °C": {"prefactor_THz": 100.0, "log10_of_the_rate_per_second": {"r²SCAN": 7.7, "HSE06": 6.5, "DD-PBE0": 6.4, "HISS": 3.6, "HSE06, relaxed": 6.5}, "range_in_decades": 4.1, "H's_rate_over_D's": 2.2}, "400 °C": {"prefactor_THz": 65.0, "log10_of_the_rate_per_second": {"r²SCAN": 8.9, "HSE06": 8.0, "DD-PBE0": 7.9, "HISS": 5.7, "HSE06, relaxed": 8.0}, "range_in_decades": 3.1, "H's_rate_over_D's": 1.8}}}, {"hop": "from H on metal to a hydroxyl", "saddles_on_the_way": 1, "H_moves_Å": [2.6], "film's_change": {"furthest_move": "O by 0.59 Å", "move_over_0.5_Å": "1 O"}, "saddle": {"its_unstable_mode_moves_most": "H", "hydrogen": [{"nearest_O_Å": 1.598, "its_metals": "Sn at 1.80 Å (4 O)", "Bader_charge_e": 0.0}], "atoms_within_3.5_Å_of_the_moving_H_xyz": "H 0.00 0.00 0.00; O -0.74 0.86 1.13; Sn -0.73 -1.34 -0.97; O -2.26 -1.15 0.39; In -2.35 1.20 -0.23; In 0.72 2.28 1.18; O 2.15 1.57 -0.20; O 0.10 -1.57 2.42; O -2.09 0.10 -2.00; O -0.42 2.83 -0.66; In -1.66 -0.53 2.47; O 0.25 -3.05 -0.01; In 1.24 2.33 -1.97", "imaginary_wavenumber_cm⁻¹": 972}, "end": {"hydrogen_is": "a hydroxyl", "hydrogen": [{"nearest_O_Å": 0.985, "next_O_Å": 1.9, "between_those_O_Å": 2.65, "nearest_O's_metals": "In at 2.08 Å (5 O), In at 2.23 Å (6 O), In at 2.31 Å (6 O)", "Bader_charge_e": 0.6}], "trapped_electrons": {"of_the_highest_filled_level": "Sn with 4 O has 27% (and gains 1.00 e), Sn with 5 O has 4% (and gains 0.16 e)", "closest_of_those_metals": "Sn–Sn at 3.28 Å, against 3.45 in the perfect film"}}, "end_over_the_start_eV": {"r²SCAN": -0.52, "HSE06": -0.59, "DD-PBE0": -0.58, "HISS": -0.5, "HSE06, relaxed": -0.57}, "barrier_eV": {"HSE06": 0.93, "DD-PBE0": 0.94, "HISS": 1.06, "HSE06, relaxed": 0.94}, "barrier's_range_across_methods": {"eV": 0.17, "percent_of_their_mean": 18}, "zero-point_change_eV": -0.03, "rates": {"100 °C": {"prefactor_THz": 22.0, "log10_of_the_rate_per_second": {"r²SCAN": 1.4, "HSE06": 0.8, "DD-PBE0": 0.6, "HISS": -0.9, "HSE06, relaxed": 0.7}, "range_in_decades": 2.3, "H's_rate_over_D's": 2.3}, "250 °C": {"prefactor_THz": 13.0, "log10_of_the_rate_per_second": {"r²SCAN": 4.6, "HSE06": 4.2, "DD-PBE0": 4.0, "HISS": 2.9, "HSE06, relaxed": 4.1}, "range_in_decades": 1.7, "H's_rate_over_D's": 1.8}, "400 °C": {"prefactor_THz": 11.0, "log10_of_the_rate_per_second": {"r²SCAN": 6.4, "HSE06": 6.1, "DD-PBE0": 6.0, "HISS": 5.1, "HSE06, relaxed": 6.0}, "range_in_decades": 1.3, "H's_rate_over_D's": 1.6}}}, {"hop": "from H on metal to a hydroxyl", "saddles_on_the_way": 1, "H_moves_Å": [2.38], "film's_change": {"furthest_move": "In by 0.23 Å"}, "saddle": {"its_unstable_mode_moves_most": "H", "hydrogen": [{"nearest_O_Å": 1.438, "next_O_Å": 2.74, "between_those_O_Å": 2.8, "nearest_O's_metals": "Sn at 2.07 Å (5 O), Sn at 2.17 Å (6 O), Sn at 2.20 Å (6 O)", "its_metals": "Sn at 1.89 Å (4 O), Sn at 2.34 Å (5 O)", "Bader_charge_e": 0.04}], "atoms_within_3.5_Å_of_the_moving_H_xyz": "H 0.00 0.00 0.00; O 0.66 -0.16 -1.27; Sn -1.12 -0.50 1.44; Sn 2.31 -0.40 -0.04; Zn -1.98 1.43 -1.20; O -0.17 2.50 -1.09; O 1.58 -2.17 0.63; O -2.56 0.96 0.61; O -2.03 -2.01 0.55; O 2.45 1.60 -0.38; O -2.12 -0.35 -2.07; Sn 1.46 1.59 -2.28; Sn -0.41 -1.02 -2.99; In 0.80 3.11 0.67; O -0.13 -2.13 2.53", "imaginary_wavenumber_cm⁻¹": 1045}, "end": {"hydrogen_is": "a hydroxyl", "hydrogen": [{"nearest_O_Å": 0.973, "next_O_Å": 2.3, "between_those_O_Å": 2.78, "nearest_O's_metals": "Sn at 2.13 Å (5 O), Sn at 2.24 Å (6 O), Sn at 2.26 Å (6 O)", "Bader_charge_e": 0.57}], "trapped_electrons": {"of_the_highest_filled_level": "Sn with 4 O has 27% (and gains 1.02 e)"}}, "end_over_the_start_eV": {"r²SCAN": 0.16, "HSE06": 0.18, "DD-PBE0": 0.18, "HISS": 0.38, "HSE06, relaxed": 0.17}, "barrier_eV": {"HSE06": 1.09, "DD-PBE0": 1.11, "HISS": 1.33}, "barrier's_range_across_methods": {"eV": 0.34, "percent_of_their_mean": 30}, "zero-point_change_eV": -0.07, "rates": {"100 °C": {"prefactor_THz": 93.0, "log10_of_the_rate_per_second": {"r²SCAN": 0.6, "HSE06": -0.7, "DD-PBE0": -1.0, "HISS": -3.9, "HSE06, relaxed": -0.7}, "range_in_decades": 4.6, "H's_rate_over_D's": 2.7}, "250 °C": {"prefactor_THz": 41.0, "log10_of_the_rate_per_second": {"r²SCAN": 4.1, "HSE06": 3.1, "DD-PBE0": 3.0, "HISS": 0.8, "HSE06, relaxed": 3.2}, "range_in_decades": 3.3, "H's_rate_over_D's": 1.9}, "400 °C": {"prefactor_THz": 29.0, "log10_of_the_rate_per_second": {"r²SCAN": 6.1, "HSE06": 5.3, "DD-PBE0": 5.2, "HISS": 3.5, "HSE06, relaxed": 5.3}, "range_in_decades": 2.5, "H's_rate_over_D's": 1.7}}}]}], "note_on_the_runs": "A run of rough relaxations has up to four, with the time of all and the steps of the longest.", "run_times": ["rough r²SCAN relaxations of a search, in our DFT code, 9 runs (150 atoms): 596 to 1,545 s each on 4 vCPUs (AMD EPYC, Intel Xeon).", "rough r²SCAN bands, with their saddles and descents, in our DFT code, 25 runs (150 atoms): 186 to 3,894 s each on 4 vCPUs (AMD EPYC, Intel Xeon).", "r²SCAN saddle search and single point, in our DFT code, 3 runs (150 atoms): 185 to 536 s each on 8 vCPUs (AMD EPYC, Intel Xeon).", "single points in HSE06, DD-PBE0, HISS, with the search for lower states, in our DFT code, 5 runs (150 atoms): 40 to 64 s each on one H100.", "HSE06 saddle search and single point, in our DFT code, 3 runs (150 atoms): 31 to 51 s each on one H100.", "r²SCAN relaxation and single point, in our DFT code, 3 runs (150 atoms): 141 to 448 s each on 8 vCPUs (AMD EPYC, Intel Xeon).", "HSE06 relaxation and single point, in our DFT code (150 atoms): 491 s on 16 vCPUs (AMD EPYC).", "the whole cell's rough r²SCAN force constants, by finite differences, in our DFT code, 4 runs (150 atoms): 139 to 171 s each on one H100.", "HSE06 relaxation and single point, in our DFT code, 2 runs (150 atoms): 27 to 42 s each on one H100.", "single points in HSE06, DD-PBE0, HISS, with the search for lower states, in our DFT code (150 atoms): 1,242 s on 16 vCPUs (Intel Xeon)."]}